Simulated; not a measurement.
{"formula": "SrB2Se4", "space_group": "P2_1/c", "property": "Bader charges", "method": {"name": "r²SCAN, with Bader's analysis of the density", "program": "our DFT code", "known_error": "In our tests on over 100 crystals, our DFT code's and VASP's mean charges of an element differed by 0.01 e in the median, and by about 0.3 e at most, in perchlorates, where our DFT code's match a calculation with all the electrons."}, "notes": ["Sites are numbered by element in the order of the structure's list, and are given only where an element's atoms differ by 0.05 e or more.", "A Bader charge is not an oxidation state: in a salt it's usually smaller, and in an alloy it also counts how the atoms share the space.", "Our own script averages the atoms' charges, and gives any maximum of the density on a bond between two like atoms of a non-metal or metalloid to those atoms.", "The remaining notes are on the crystal's structure and ground state.", "The gap in r²SCAN is typically 20 to 30% too narrow, by our tests."], "caution": "The crystal's structure or ground state is in some doubt; see the notes after the results.", "structure": {"cell": {"a": 6.808, "b": 15.038, "c": 6.51, "beta": 109.96}, "sites": [["Sr", "4e", 0.1873, 0.1034, 0.2906], ["B", "4e", 0.2711, 0.7269, 0.8295], ["B", "4e", 0.4672, 0.5834, 0.5771], ["Se", "4e", 0.0793, 0.7396, 0.0142], ["Se", "4e", 0.2601, 0.006, 0.8588], ["Se", "4e", 0.3751, 0.5973, 0.8446], ["Se", "4e", 0.4646, 0.197, 0.0496]], "relaxed_in": "r²SCAN", "starting_structure": "a guess, made by putting other elements into another crystal's structure, and relaxing or resizing it with learned potentials"}, "values": {"mean_charges_e": {"Sr": 1.56, "B": 0.86, "Se": -0.82}, "charges_of_unlike_sites_e": {"Se1": -0.82, "Se2": -0.87, "Se3": -0.83, "Se4": -0.76}, "mean_basin_volumes_Å3": {"Sr": 20.5, "B": 6.6, "Se": 30.7}}, "ground_state": {"method": "r²SCAN", "program": "our DFT code", "energy_above_hull_meV_per_atom": 20, "magnetic_order": "none"}, "notes_on_the_results": {"notes": ["The remaining notes are on the crystal's structure and ground state.", "Another structure of this formula, one from our own calculations in space group Cccm, lies 11 meV per atom below the crystal."]}, "run_times": {"this_property": ["Our DFT code, r²SCAN single point with Bader charges (28 atoms, 64 k-points): 32 s on 16 vCPUs (AMD EPYC)."]}}